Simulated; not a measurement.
{"formula": "Y3Pd7Au2", "space_group": "R-3m", "property": "orbital make-up of the electronic states", "method": {"name": "r²SCAN, with Löwdin's projections of the states", "program": "our DFT code", "known_error": "In our tests on 61 crystals, our DFT code and VASP agreed within 0.05 eV on a centre and 1 point on a share nine times in ten, but another choice of orbitals often changes a share by 10 to 60% of itself, and typically moves a centre by 0.1 eV, or by 0.3 for an early metal's d and 0.7 for a metal's p."}, "notes": ["Our DFT code projects the states on free atoms' orbitals, made orthogonal by Löwdin's method, and our own script averages over energy, so counts and shares are approximate.", "A shell's centre is the mean energy of the middle 80% of its filled states, over all its element's atoms, and its marks are the means around their 10% and 90% points. Its count includes its share of the bonds, so a formally empty shell has one too.", "Energies are from the Fermi level, and states are counted down to −12 eV, or −17 for Y 4d. A shell may have gaps between its marks, so its centre is a mean and needn't be a level. Weight in a distant band can pull a mark far out, and the centre too.", "Densities of states are of both spins, and are converged to about 5%, except beside narrow peaks and in dips. Those at the Fermi level are averaged over about 0.1 eV, so beside a steep edge they take in its tail.", "The rest of the states lies in shells that aren't named, such as most elements' outer s, or in no orbital, as between the atoms. Most metals' empty p shells aren't projected on, so their neighbours' counts and shares take in part of that weight.", "The d shell of Y is wide enough to take in part of the neighbours' states, so its weight in the filled states and at the Fermi level can be too high.", "These states are calculated without spin–orbit coupling, which would split Au 5d."], "structure": {"cell": {"a": 5.39, "c": 26.64}, "sites": [["Y", "3a", 0, 0, 0], ["Y", "6c", 0, 0, 0.1387], ["Pd", "3b", 0, 0, 0.5], ["Pd", "18h", 0.1647, 0.8353, 0.2471], ["Au", "6c", 0, 0, 0.3337]], "relaxed_in": "r²SCAN", "starting_structure": "a guess, made by putting other elements into a known structure and scaling its cell"}, "values": {"filled_shells": {"Y 4d": {"electrons_per_atom": 1.8, "centre_eV": -2.74, "lower_mark_eV": -5.1, "upper_mark_eV": -0.4}, "Pd 4d": {"electrons_per_atom": 9.3, "centre_eV": -2.94, "lower_mark_eV": -4.8, "upper_mark_eV": -1.2}, "Au 5d": {"electrons_per_atom": 9.7, "centre_eV": -4.78, "lower_mark_eV": -5.8, "upper_mark_eV": -2.6}}, "states_at_the_fermi_level_per_eV_per_atom": 0.41, "mean_states_per_eV_per_atom_in_ranges_from_the_fermi_level": {"−1.5 to 0 eV": 0.74, "−0.3 to 0 eV": 0.58, "0 to 0.3 eV": 0.35, "0 to 1.5 eV": 0.55}, "shares_at_the_fermi_level_percent": {"Pd 4d": 32, "Y 4d": 31, "Au 5d": 2, "the rest": 35}, "states_at_the_fermi_level_per_eV_per_atom_of_its_element": {"Y 4d": 0.5, "Pd 4d": 0.22, "Au 5d": 0.057}}, "ground_state": {"method": "r²SCAN", "program": "our DFT code", "energy_above_hull_meV_per_atom": 164, "magnetic_order": "none"}, "notes_on_the_results": {"notes": ["Within 1.5 eV of the Fermi level the density of states, per eV and atom and averaged over about 0.1 eV, is highest (1.64) at the lower end of that range. Within 1.5 eV of the Fermi level it is lowest (0.33) at +0.15 eV."]}, "run_times": {"this_property": ["Our DFT code, r²SCAN single point with density of states (12 atoms, 8×8×8 k-mesh, 14×14×14 k-mesh for the density of states): 40 s on 16 vCPUs (AMD EPYC)."]}}